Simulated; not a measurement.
{"material": "R-3m Bi₂Te₂Se(0001) on P6/mmm Li₃N(10-10)", "family": "junctions of semiconductors and insulators", "design": {"substrate": "Li3N", "film": "Bi2Te2Se", "fit": 1}, "method": "One abrupt interface between two stoichiometric slabs in vacuum, at 0 K, with the film strained to the substrate. Indices are on the axes of each space group's standard setting. Each crystal was relaxed beforehand in r²SCAN+rVV10 in VASP. The learned potential PET-MAD ranked its faces and endings, and with D3 chose the arrangement, and but for magnetic metals and some other magnets set the film's thinning and inner displacements and each slab's far face, which DFT holds as they are. r²SCAN+rVV10 in our DFT code (PAW, 480 eV, dipole correction) relaxed up to 6 Å on each side of the interface, and the same atoms of each slab alone, for up to three pairs of endings. The values are those of the pair with the highest work of separation less the cost of its two cuts, which is the potential's less what the bare slabs gain in DFT. Band edges are those of the unstrained bulk crystals in HSE06, plus any spin–orbit shift, lined up by the atoms' potentials in each slab's middle, and followed to the interface along any field there. The spin–orbit shifts of Bi₂Te₂Se are HSE06's own, on that build. They're how far the whole zone's edges move, against the mean potential, when the coupling is turned on.", "check_against_measurements": {"summary": "The valence offsets were compared with published measurements on 103 pairs, whatever face was measured, and the conduction offsets on 40, many of them derived from measured gaps. They were 0.91 and 0.93 eV off (root mean square). Half of the valence offsets were within 0.38 eV, but 19 missed by over 1 eV, and the worst by 3.9 eV. Sorted afterwards, those with a face that is said to be made neutral by a partly filled plane, or with a warning of a field, did no better than predicting no change, and those with a gap of over 6 eV were about 1.2 eV off. The work and the dipole are unchecked. About a fifth of the library was added after this comparison: most of its magnets, ordered alloys and semimetals, every crystal of over 24 atoms, and those with Pr, Nd or a noble gas.", "properties": {"valence offset": {"bar": "missed, with a mean error in a change of 0.92 eV, against a bar of 0.35 and 1.76 for predicting no change", "least_change_taken_as_resolved": "0.95 eV"}, "conduction offset": {"bar": "missed, with a mean error in a change of 0.70 eV, against a bar of 0.35 and 1.42 for predicting no change", "least_change_taken_as_resolved": "0.95 eV"}}}, "known_limit": "Our DFT code often warns that a k-mesh, which is shifted off Γ, lacks the crystal's symmetry. For 107 bulk crystals with that warning, the HSE06 gaps were within 0.1 eV of VASP's. Its effect on the slabs is untested.", "warnings": ["Nothing tests how far the two crystals would react in time, or whether this interface could be grown. Other faces, endings or oxygen contents can give very different values."], "caution": "Some of these results are doubtful; see the notes after them.", "substrate": {"formula": "Li3N", "space_group": "P6/mmm", "lattice_lengths_A": [3.611, 3.611, 3.853], "face": "(10-10)", "cells_in_the_ending": 1, "outer_planes_before_relaxing": "Li, LiN at 1.0 Å, Li at 2.1 Å", "on_the_relaxed_bare_face": "each element's outermost atom lies at a depth of 0.0 Å for Li and 1.1 Å for N", "hse06_gap_eV": 2.01, "r2scan_rvv10_gap_without_spin_orbit_coupling_eV": 1.44, "spin_orbit_coupling_included": false, "bare_ionisation_energy_eV": 3.31, "bare_electron_affinity_eV": 1.3}, "film": {"formula": "Bi2Te2Se", "space_group": "R-3m", "lattice_lengths_A": [4.306, 4.306, 30.945], "face": "(0001)", "cells_in_the_ending": 1, "outer_planes_before_relaxing": "Te, Bi at 1.8 Å", "on_the_relaxed_bare_face": "each element's outermost atom lies at a depth of 0.0 Å for Te, 1.7 Å for Bi and 3.5 Å for Se", "note": "The lattice lengths are the unstrained crystal's, and the bare levels the strained film's.", "hse06_gap_eV": 0.24, "r2scan_rvv10_gap_without_spin_orbit_coupling_eV": 0.54, "spin_orbit_coupling_included": true, "bare_ionisation_energy_eV": 5.46, "bare_electron_affinity_eV": 5.22}, "fit": "5 cells of Bi₂Te₂Se(0001) on 6 of Li₃N(10-10), with [10-10] along [0001], in 83.5 Å² and 267 atoms; the film is strained by +3.3% and +0.6% in the plane and −1.3% along its normal", "values": {"valence_offset_eV": -0.33, "conduction_offset_eV": -2.09, "work_of_separation_J_per_m2": 0.53, "shortest_distance_across_A": 2.89, "interface_dipole_eV": 1.83, "alignment": "a broken gap (type III), with the lower conduction edge in Bi₂Te₂Se and the higher valence edge in Li₃N"}, "standard_errors": {"valence_offset_eV": 0.2, "conduction_offset_eV": 0.2, "interface_dipole_eV": 0.2}, "definitions": {"valence_offset_eV": "The film's valence edge less the substrate's.", "conduction_offset_eV": "The film's conduction edge less the substrate's.", "work_of_separation_J_per_m2": "The energy to part the interface into two relaxed slabs, with the film still strained.", "shortest_distance_across_A": "The shortest distance between an atom of the substrate and one of the film.", "interface_dipole_eV": "How far joining raises the film's levels against the substrate's, from where a common vacuum level puts them.", "standard_errors": "Rough allowances for tied endings, a field in a slab, charge in r²SCAN's bands or a semimetal's gap on the k-mesh. They aren't statistical, and leave out the method's own error."}, "search": ["the learned potential PET-MAD, with D3's dispersion, relaxed 32 placings, and has a work of separation of 0.80 J/m² for this one", "Li₃N ends, before relaxing and in one cell of its face, in Li, LiN at 1.0 Å, Li at 2.1 Å", "Bi₂Te₂Se ends, before relaxing and in one cell of its face, in Te, Bi at 1.8 Å"], "other_endings": [], "bonding": "shortest distance across 2.89 Å (Te–Li, the film's atom first); contacts within 1.17 times their covalent radii and 0.7 Å of both atoms' shortest: Te–Li 12.0 per nm² at 2.89–3.10 Å", "structure": {"cell_A": [[0.0, 7.706, 0.0], [-10.832, -3.853, 0.0], [0.0, 0.0, 67.2]], "symbols": "Li Li N Li Li Li N Li Li Li N Li Li Li N Li Li Li N Li Li Li N Li Li Li N Li Li Li N Li Li Li N Li Li Li N Li Li Li N Li Li Li N Li Li Li N Li Li Li N Li Li Li N Li Li Li N Li Li Li N Li Li Li N Li Li Li N Li Li Li N Li Li Li N Li Li Li N Li Li Li N Li Li Li N Li Li Li N Li Li Li N Li Li Li N Li Li Li N Li Li Li N Li Li Li N Li Li Li N Li Li Li N Li Li Li N Li Li Li N Li Li Li N Li Li Li N Li Li Li N Li Li Li N Li Li Li N Li Li Li N Li Li Li N Li Li Li N Li Li Li N Li Li Li N Li Li Li N Li Li Li N Li Li Li N Li Li Li N Li Te Bi Se Bi Te Te Bi Se Bi Te Te Bi Se Bi Te Te Bi Se Bi Te Te Bi Se Bi Te Te Bi Se Bi Te Te Bi Se Bi Te Te Bi Se Bi Te Te Bi Se Bi Te Te Bi Se Bi Te Te Bi Se Bi Te Te Bi Se Bi Te Te Bi Se Bi Te Te Bi Se Bi Te Te Bi Se Bi Te", "substrate_atoms": 192, "positions_from_the_learned_potential_A": [[-7.22, 1.92, 6.91], [-5.41, -0.0, 7.91], [-5.42, 1.92, 7.96], [-3.61, 1.92, 9.0], [-5.42, 1.93, 10.02], [-7.22, 0.0, 11.06], [-7.22, 1.93, 11.06], [-5.42, 1.93, 12.09], [-7.22, 1.93, 13.13], [-5.42, 0.0, 14.17], [-5.42, 1.93, 14.17], [-3.61, 1.93, 15.22], [-5.42, 1.93, 16.26], [-7.22, 0.0, 17.3], [-7.22, 1.93, 17.3], [-5.42, 1.93, 18.34], [-7.22, 1.93, 19.39], [-5.42, -0.0, 20.43], [-5.42, 1.93, 20.43], [-3.61, 1.93, 21.47], [-5.42, 1.93, 22.51], [-7.22, -0.0, 23.56], [-7.22, 1.93, 23.56], [-5.42, 1.93, 24.6], [-7.22, 1.93, 25.64], [-5.42, 0.0, 26.7], [-5.41, 1.93, 26.63], [-3.61, 1.93, 27.71], [-5.42, 1.94, 28.77], [-7.21, 0.01, 29.83], [-7.23, 1.94, 29.7], [-5.44, 1.91, 30.89], [-7.22, -1.93, 6.91], [-5.41, 3.85, 7.91], [-5.42, 5.78, 7.96], [-3.61, 5.78, 9.0], [-5.42, -1.92, 10.02], [-7.22, 3.85, 11.06], [-7.22, -1.93, 11.06], [-5.42, -1.93, 12.09], [-7.22, -1.93, 13.13], [-5.42, 3.85, 14.17], [-5.42, 5.78, 14.17], [-3.61, 5.78, 15.22], [-5.42, 5.78, 16.26], [-7.22, 3.85, 17.3], [-7.22, -1.93, 17.3], [-5.42, -1.93, 18.34], [-7.22, -1.93, 19.39], [-5.42, 3.85, 20.43], [-5.42, 5.78, 20.43], [-3.61, 5.78, 21.47], [-5.42, 5.78, 22.51], [-7.22, 3.85, 23.56], [-7.22, -1.93, 23.56], [-5.42, -1.93, 24.6], [-7.22, -1.93, 25.64], [-5.41, 3.85, 26.68], [-5.41, 5.78, 26.63], [-3.61, 5.75, 27.72], [-5.42, -1.91, 28.77], [-7.24, 3.86, 29.96], [-7.22, -1.91, 29.71], [-5.42, -1.88, 30.9], [-3.61, 1.92, 6.91], [-1.8, -0.0, 7.91], [-1.81, 1.92, 7.96], [-0.0, 1.92, 9.0], [-1.81, 1.93, 10.02], [-3.61, 0.0, 11.06], [-3.61, 1.93, 11.06], [-1.81, 1.93, 12.09], [-3.61, 1.93, 13.13], [-1.81, 0.0, 14.17], [-1.81, 1.93, 14.17], [-0.0, 1.93, 15.22], [-1.81, 1.93, 16.26], [-3.61, 0.0, 17.3], [-3.61, 1.93, 17.3], [-1.81, 1.93, 18.34], [-3.61, 1.93, 19.39], [-1.81, -0.0, 20.43], [-1.81, 1.93, 20.43], [-0.0, 1.93, 21.47], [-1.81, 1.93, 22.51], [-3.61, 0.0, 23.56], [-3.61, 1.93, 23.56], [-1.81, 1.93, 24.6], [-3.61, 1.93, 25.64], [-1.81, 0.0, 26.68], [-1.8, 1.93, 26.63], [-0.0, 1.91, 27.72], [-1.81, 1.93, 28.77], [-3.58, 0.01, 29.9], [-3.62, 1.94, 29.71], [-1.8, 1.98, 30.9], [-3.61, 5.78, 6.91], [-1.8, 3.85, 7.91], [-1.81, 5.78, 7.96], [-0.0, 5.78, 9.0], [-1.81, 5.78, 10.02], [-3.61, 3.85, 11.06], [-3.61, 5.78, 11.06], [-1.81, 5.78, 12.09], [-3.61, 5.78, 13.13], [-1.81, 3.85, 14.17], [-1.81, 5.78, 14.17], [-0.0, 5.78, 15.22], [-1.81, 5.78, 16.26], [-3.61, 3.85, 17.3], [-3.61, 5.78, 17.3], [-1.81, 5.78, 18.34], [-3.61, 5.78, 19.39], [-1.81, 3.85, 20.43], [-1.81, 5.78, 20.43], [-0.0, 5.78, 21.47], [-1.81, 5.78, 22.51], [-3.61, 3.85, 23.56], [-3.61, 5.78, 23.56], [-1.81, 5.78, 24.6], [-3.61, 5.78, 25.64], [-1.8, 3.85, 26.69], [-1.8, 5.78, 26.63], [-0.0, 5.8, 27.71], [-1.81, 5.81, 28.77], [-3.65, 3.86, 29.91], [-3.61, 5.79, 29.71], [-1.81, 5.76, 30.9], [-10.83, -1.93, 6.91], [-9.02, 3.85, 7.91], [-9.03, -1.93, 7.96], [-7.22, -1.93, 9.0], [-9.03, -1.92, 10.02], [-10.83, -3.85, 11.06], [-0.0, 1.93, 11.06], [-9.03, -1.93, 12.09], [-10.83, -1.93, 13.13], [-9.03, 3.85, 14.17], [-9.03, -1.93, 14.17], [-7.22, -1.93, 15.22], [-9.03, -1.93, 16.26], [-10.83, 3.85, 17.3], [-10.83, -1.93, 17.3], [-9.03, -1.93, 18.34], [-10.83, -1.93, 19.39], [-9.03, 3.85, 20.43], [-9.03, -1.93, 20.43], [-7.22, -1.93, 21.47], [-9.03, -1.93, 22.51], [-10.83, 3.85, 23.56], [-10.83, -1.93, 23.56], [-9.03, -1.93, 24.6], [-10.83, -1.93, 25.64], [-9.03, 3.86, 26.68], [-9.02, -1.93, 26.64], [-7.22, -1.96, 27.71], [-9.03, -1.93, 28.78], [-10.82, -3.84, 29.95], [-0.0, 1.94, 29.71], [-9.04, -1.85, 30.91], [-10.83, 1.92, 6.91], [-9.02, -0.0, 7.91], [-9.03, 1.92, 7.96], [-7.22, 1.92, 9.0], [-9.03, 1.93, 10.02], [-10.83, 0.0, 11.06], [-0.0, 5.78, 11.06], [-9.03, 1.93, 12.09], [-10.83, 1.93, 13.13], [-9.03, 0.0, 14.17], [-9.03, 1.93, 14.17], [-7.22, 1.93, 15.22], [-9.03, 1.93, 16.26], [-10.83, 0.0, 17.3], [-10.83, 1.93, 17.3], [-9.03, 1.93, 18.34], [-10.83, 1.93, 19.39], [-9.03, 0.0, 20.43], [-9.03, 1.93, 20.43], [-7.22, 1.93, 21.47], [-9.03, 1.93, 22.51], [-10.83, -0.0, 23.56], [-10.83, 1.93, 23.56], [-9.03, 1.93, 24.6], [-10.83, 1.93, 25.64], [-9.02, 0.0, 26.7], [-9.02, 1.94, 26.63], [-7.22, 1.96, 27.71], [-9.03, 1.95, 28.76], [-0.02, 3.87, 29.83], [-10.83, 1.94, 29.7], [-9.05, 1.89, 30.89], [-2.54, 5.01, 60.29], [-4.71, -1.39, 58.58], [-2.54, -0.08, 56.76], [-6.88, 5.08, 54.96], [-4.71, -1.32, 53.24], [-2.55, -0.08, 50.14], [-6.88, 5.08, 48.42], [-4.71, -1.34, 46.6], [-2.55, -0.05, 44.78], [-4.71, 1.25, 43.06], [-4.71, -1.37, 39.95], [-2.55, -0.06, 38.23], [-2.57, 5.1, 36.39], [-4.76, -1.28, 34.68], [-2.56, 0.01, 32.92], [-6.87, 5.01, 60.29], [-9.04, -1.39, 58.58], [-6.88, -0.08, 56.76], [-0.38, 1.23, 54.96], [-9.05, -1.32, 53.24], [-6.88, -0.08, 50.14], [-0.38, 1.22, 48.42], [-9.05, -1.34, 46.6], [-6.88, -0.05, 44.78], [-9.05, 1.25, 43.06], [-9.05, -1.37, 39.95], [-6.88, -0.06, 38.23], [-6.89, 5.14, 36.4], [-9.04, -1.28, 34.72], [-6.9, 0.04, 32.87], [-4.7, 1.15, 60.29], [-6.87, 2.46, 58.58], [-4.71, 3.77, 56.76], [-9.05, 1.23, 54.96], [-6.88, 2.54, 53.24], [-4.71, 3.77, 50.14], [-9.05, 1.22, 48.42], [-6.88, 2.51, 46.6], [-4.71, 3.8, 44.78], [-6.88, 5.11, 43.06], [-6.88, 2.49, 39.95], [-4.71, 3.79, 38.23], [-4.69, 1.24, 36.4], [-6.85, 2.55, 34.65], [-4.71, 3.86, 32.92], [-0.37, 1.15, 60.29], [-2.54, 2.46, 58.58], [-0.38, 3.77, 56.76], [-4.71, 1.23, 54.96], [-2.55, 2.54, 53.24], [-0.38, 3.77, 50.14], [-4.71, 1.22, 48.42], [-2.55, 2.51, 46.6], [-0.38, 3.8, 44.78], [-2.55, 5.11, 43.06], [-2.55, 2.49, 39.95], [-0.38, 3.79, 38.23], [-0.37, 1.29, 36.39], [-2.5, 2.58, 34.68], [-0.36, 3.89, 32.87], [-9.04, 1.15, 60.29], [-0.37, 6.32, 58.58], [-9.04, 3.77, 56.76], [-2.55, 5.08, 54.96], [-0.38, 6.39, 53.24], [-9.05, 3.77, 50.14], [-2.55, 5.08, 48.42], [-0.38, 6.37, 46.6], [-9.05, 3.8, 44.78], [-0.38, 1.25, 43.06], [-0.38, 6.34, 39.95], [-9.05, 3.79, 38.23], [-9.04, 1.22, 36.4], [-0.41, 6.41, 34.66], [-9.05, 3.85, 32.95]], "relaxed_positions_A": [[-7.22, 1.92, 6.91], [-5.41, -0.0, 7.91], [-5.42, 1.92, 7.96], [-3.61, 1.92, 9.0], [-5.42, 1.93, 10.02], [-7.22, 0.0, 11.06], [-7.22, 1.93, 11.06], [-5.42, 1.93, 12.09], [-7.22, 1.93, 13.13], [-5.42, 0.0, 14.17], [-5.42, 1.93, 14.17], [-3.61, 1.93, 15.22], [-5.42, 1.93, 16.26], [-7.22, 0.0, 17.3], [-7.22, 1.93, 17.3], [-5.42, 1.93, 18.34], [-7.22, 1.93, 19.39], [-5.42, 0.0, 20.43], [-5.42, 1.93, 20.43], [-3.61, 1.93, 21.47], [-5.42, 1.93, 22.51], [-7.22, 0.0, 23.56], [-7.22, 1.93, 23.56], [-5.42, 1.93, 24.6], [-7.22, 1.93, 25.64], [-5.42, -0.0, 26.71], [-5.42, 1.93, 26.66], [-3.61, 1.92, 27.72], [-5.42, 1.94, 28.77], [-7.21, 0.01, 29.86], [-7.23, 1.93, 29.75], [-5.42, 1.91, 30.9], [-7.22, -1.93, 6.91], [-5.41, 3.85, 7.91], [-5.42, 5.78, 7.96], [-3.61, 5.78, 9.0], [-5.42, -1.92, 10.02], [-7.22, 3.85, 11.06], [-7.22, -1.93, 11.06], [-5.42, -1.93, 12.09], [-7.22, -1.93, 13.13], [-5.42, 3.85, 14.17], [-5.42, 5.78, 14.17], [-3.61, 5.78, 15.22], [-5.42, 5.78, 16.26], [-7.22, 3.85, 17.3], [-7.22, -1.93, 17.3], [-5.42, -1.93, 18.34], [-7.22, -1.93, 19.39], [-5.42, 3.85, 20.43], [-5.42, 5.78, 20.43], [-3.61, 5.78, 21.47], [-5.42, 5.78, 22.51], [-7.22, 3.85, 23.56], [-7.22, -1.93, 23.56], [-5.42, -1.93, 24.6], [-7.22, -1.93, 25.64], [-5.41, 3.85, 26.7], [-5.42, 5.78, 26.67], [-3.61, 5.76, 27.72], [-5.41, -1.92, 28.78], [-7.24, 3.86, 29.97], [-7.22, -1.92, 29.76], [-5.42, -1.9, 30.9], [-3.61, 1.92, 6.91], [-1.8, -0.0, 7.91], [-1.81, 1.92, 7.96], [-0.0, 1.92, 9.0], [-1.81, 1.93, 10.02], [-3.61, 0.0, 11.06], [-3.61, 1.93, 11.06], [-1.81, 1.93, 12.09], [-3.61, 1.93, 13.13], [-1.81, 0.0, 14.17], [-1.81, 1.93, 14.17], [0.0, 1.93, 15.22], [-1.81, 1.93, 16.26], [-3.61, 0.0, 17.3], [-3.61, 1.93, 17.3], [-1.81, 1.93, 18.34], [-3.61, 1.93, 19.39], [-1.81, 0.0, 20.43], [-1.81, 1.93, 20.43], [0.0, 1.93, 21.47], [-1.81, 1.93, 22.51], [-3.61, 0.0, 23.56], [-3.61, 1.93, 23.56], [-1.81, 1.93, 24.6], [-3.61, 1.93, 25.64], [-1.81, -0.0, 26.7], [-1.81, 1.92, 26.67], [-0.0, 1.91, 27.72], [-1.81, 1.92, 28.78], [-3.58, 0.0, 29.92], [-3.62, 1.93, 29.75], [-1.81, 1.96, 30.9], [-3.61, 5.78, 6.91], [-1.8, 3.85, 7.91], [-1.81, 5.78, 7.96], [-0.0, 5.78, 9.0], [-1.81, 5.78, 10.02], [-3.61, 3.85, 11.06], [-3.61, 5.78, 11.06], [-1.81, 5.78, 12.09], [-3.61, 5.78, 13.13], [-1.81, 3.85, 14.17], [-1.81, 5.78, 14.17], [0.0, 5.78, 15.22], [-1.81, 5.78, 16.26], [-3.61, 3.85, 17.3], [-3.61, 5.78, 17.3], [-1.81, 5.78, 18.34], [-3.61, 5.78, 19.39], [-1.81, 3.85, 20.43], [-1.81, 5.78, 20.43], [0.0, 5.78, 21.47], [-1.81, 5.78, 22.51], [-3.61, 3.85, 23.56], [-3.61, 5.78, 23.56], [-1.81, 5.78, 24.6], [-3.61, 5.78, 25.64], [-1.8, 3.85, 26.71], [-1.81, 5.78, 26.66], [-0.0, 5.79, 27.71], [-1.81, 5.8, 28.77], [-3.64, 3.86, 29.92], [-3.61, 5.78, 29.75], [-1.8, 5.76, 30.9], [-10.83, -1.93, 6.91], [-9.02, 3.85, 7.91], [-9.03, -1.93, 7.96], [-7.22, -1.93, 9.0], [-9.03, -1.92, 10.02], [-10.83, -3.85, 11.06], [-0.0, 1.93, 11.06], [-9.03, -1.93, 12.09], [-10.83, -1.93, 13.13], [-9.03, 3.85, 14.17], [-9.03, -1.93, 14.17], [-7.22, -1.93, 15.22], [-9.03, -1.93, 16.26], [-10.83, 3.85, 17.3], [-10.83, -1.93, 17.3], [-9.03, -1.93, 18.34], [-10.83, -1.93, 19.39], [-9.03, 3.85, 20.43], [-9.03, -1.93, 20.43], [-7.22, -1.93, 21.47], [-9.03, -1.93, 22.51], [-10.83, 3.85, 23.56], [-10.83, -1.93, 23.56], [-9.03, -1.93, 24.6], [-10.83, -1.93, 25.64], [-9.03, 3.85, 26.69], [-9.03, -1.93, 26.67], [-7.22, -1.95, 27.72], [-9.03, -1.93, 28.78], [-10.82, -3.85, 29.97], [-0.0, 1.93, 29.76], [-9.03, -1.88, 30.9], [-10.83, 1.92, 6.91], [-9.02, -0.0, 7.91], [-9.03, 1.92, 7.96], [-7.22, 1.92, 9.0], [-9.03, 1.93, 10.02], [-10.83, 0.0, 11.06], [-0.0, 5.78, 11.06], [-9.03, 1.93, 12.09], [-10.83, 1.93, 13.13], [-9.03, 0.0, 14.17], [-9.03, 1.93, 14.17], [-7.22, 1.93, 15.22], [-9.03, 1.93, 16.26], [-10.83, 0.0, 17.3], [-10.83, 1.93, 17.3], [-9.03, 1.93, 18.34], [-10.83, 1.93, 19.39], [-9.03, 0.0, 20.43], [-9.03, 1.93, 20.43], [-7.22, 1.93, 21.47], [-9.03, 1.93, 22.51], [-10.83, 0.0, 23.56], [-10.83, 1.93, 23.56], [-9.03, 1.93, 24.6], [-10.83, 1.93, 25.64], [-9.02, -0.0, 26.71], [-9.03, 1.93, 26.66], [-7.22, 1.94, 27.71], [-9.03, 1.94, 28.77], [-0.02, 3.86, 29.86], [-10.83, 1.93, 29.75], [-9.03, 1.9, 30.89], [-2.54, 5.03, 60.38], [-4.71, -1.36, 58.67], [-2.54, -0.05, 56.85], [-6.88, 5.11, 55.05], [-4.71, -1.29, 53.33], [-2.55, -0.05, 50.23], [-6.88, 5.1, 48.51], [-4.71, -1.31, 46.69], [-2.55, -0.03, 44.87], [-4.71, 1.28, 43.15], [-4.71, -1.34, 40.05], [-2.55, -0.04, 38.33], [-2.56, 5.12, 36.49], [-4.77, -1.27, 34.74], [-2.57, 0.02, 32.98], [-6.87, 5.03, 60.38], [-9.04, -1.36, 58.67], [-6.88, -0.05, 56.85], [-0.38, 1.26, 55.05], [-9.05, -1.29, 53.33], [-6.88, -0.05, 50.23], [-0.38, 1.25, 48.51], [-9.05, -1.31, 46.69], [-6.88, -0.03, 44.87], [-9.05, 1.28, 43.15], [-9.05, -1.34, 40.05], [-6.88, -0.04, 38.33], [-6.89, 5.17, 36.48], [-9.04, -1.27, 34.78], [-6.89, 0.04, 32.89], [-4.7, 1.18, 60.38], [-6.87, 2.49, 58.67], [-4.71, 3.8, 56.85], [-9.05, 1.26, 55.05], [-6.88, 2.56, 53.33], [-4.71, 3.8, 50.23], [-9.05, 1.25, 48.51], [-6.88, 2.54, 46.69], [-4.71, 3.83, 44.87], [-6.88, 5.13, 43.15], [-6.88, 2.51, 40.05], [-4.71, 3.82, 38.33], [-4.7, 1.26, 36.49], [-6.84, 2.55, 34.7], [-4.69, 3.87, 32.99], [-0.37, 1.18, 60.38], [-2.54, 2.49, 58.67], [-0.38, 3.8, 56.85], [-4.71, 1.26, 55.05], [-2.55, 2.56, 53.33], [-0.38, 3.8, 50.23], [-4.71, 1.25, 48.51], [-2.55, 2.54, 46.69], [-0.38, 3.83, 44.87], [-2.55, 5.13, 43.15], [-2.55, 2.51, 40.05], [-0.38, 3.82, 38.33], [-0.36, 1.31, 36.48], [-2.48, 2.58, 34.75], [-0.37, 3.89, 32.9], [-9.04, 1.18, 60.38], [-0.38, 6.34, 58.67], [-9.04, 3.8, 56.85], [-2.55, 5.11, 55.05], [-0.38, 6.42, 53.33], [-9.05, 3.8, 50.23], [-2.55, 5.1, 48.51], [-0.38, 6.39, 46.69], [-9.05, 3.83, 44.87], [-0.38, 1.28, 43.15], [-0.38, 6.37, 40.05], [-9.05, 3.82, 38.33], [-9.05, 1.23, 36.49], [-0.42, 6.4, 34.7], [-9.05, 3.86, 33.02]], "largest_force_eV_per_A": 0.012}, "notes_on_the_results": {"warnings": ["Spin–orbit coupling may close or invert Bi₂Te₂Se's gap, so its edges may be out by a few tenths of an eV.", "In r²SCAN's narrower gaps the two crystals' bands overlap, so charge that passes between them may make the offsets too small.", "The comparison with measurements had no search of the whole zone, and took every spin–orbit shift from r²SCAN, so it doesn't test how the edges of Bi₂Te₂Se are found here."]}, "run_times": ["structure search with the learned potential PET-MAD and D3 (267 atoms): 560 s on 16 vCPUs (AMD EPYC).", "r²SCAN+rVV10 potentials and edges of a bulk crystal in our DFT code, 2 runs (4 to 5 atoms): 4 to 8 s each on 16 vCPUs (AMD EPYC).", "HSE06 band edges of a bulk crystal in our DFT code, 2 runs (4 to 5 atoms): 6 to 10 s each on 16 vCPUs (AMD EPYC).", "r²SCAN+rVV10 relaxation of a slab in our DFT code, 3 runs (75 to 267 atoms): 48 to 946 s each on 16 vCPUs (Intel Xeon).", "r²SCAN+rVV10 single point of a slab in our DFT code, 3 runs (75 to 267 atoms): 117 to 695 s each on 16 vCPUs (Intel Xeon).", "HSE06 band edges of Li₃N, at listed points and over the zone, in our DFT code (4 atoms): 9 s on 16 vCPUs (AMD EPYC).", "HSE06 band edges of Bi₂Te₂Se, at listed points and over the zone, in our DFT code (5 atoms): 17 s on 16 vCPUs (Intel Xeon).", "HSE06 band edges of Bi₂Te₂Se over the zone, without and with spin–orbit coupling, each started from r²SCAN, in our DFT code (5 atoms): 172 s on 16 vCPUs (Intel Xeon)."]}